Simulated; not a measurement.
{"property": "how strain changes a point defect's energies", "host": "α-Al2O3", "formula": "Al2O3", "defect": "an interstitial Ni", "symbol": "Ni_i", "method": "Plane-wave PAW DFT, in a supercell of 190 sites with one k-point away from Γ, Gaussian smearing of 0.01 eV and no symmetry, at 0 K and without vibrations, dispersion or spin–orbit coupling. Each charge starts from its own lowest site, structure and spin, which a search of many sites, rebonded shapes and random moves had found in r²SCAN and HSE06, without strain. HSE06 relaxed the atoms to 0.005 eV/Å without strain, and to 0.01 at each strain of the series. DD-r²SCAN and r²SCAN each moved the atoms again, without strain. Each method has its own lattice and elastic constants, and its cutoff's middle is 510 eV in HSE06, 570 eV in DD-r²SCAN and 570 eV in r²SCAN. DD-r²SCAN is a dielectric-dependent global hybrid on r²SCAN, whose 32.2% of exact exchange is the inverse of r²SCAN's optical permittivity. G₀W₀ gives only the slope of the host's gap, on r²SCAN's orbitals and lattice and among 4×4×4 k-points. Each relaxed cell was searched for lower electronic states, with an open shell's net spin held. A strained one starts from the unstrained structure and magnetic order, so another form may come lower under strain. Dipoles come from the stress less the perfect supercell's, averaged over the defect's own symmetry. Charged formation energies have Kumagai and Oba's correction, with r²SCAN's static permittivity and its slope in the strain. Their dipoles take the band edge's own slope, in place of the program's estimated offset.", "known_error": "Against measurements, and as a share of their mean size, HSE06 missed the volumes of 12 dopants in Si, Ge, GaAs and diamond by 20% on average, the pressure shifts of 16 levels in Si, Ge, GaAs and InP by 19%, and the traceless dipoles of 6 defects in Si and diamond by 26%, with every clear sign right. Most of those levels' shifts are largely the band's own. No other host was checked, and so no oxide or nitride.", "definitions": "Strain and stress are positive in tension. The conventional cell's a lies along x and its b in the plane of x and y, and tensors are listed as xx, yy, zz, yz, xz and xy. The elastic dipole is minus the formation energy's slope in the strain, with the atoms' chemical potentials fixed. The relaxation volume is that energy's slope in the pressure, where 1 Å³ is 6.24 meV/GPa. It's the crystal's change of volume at a fixed number of sites. An atom's listed neighbours are only its nearest, and may leave out bonds that are over about a tenth longer. A charged defect's values depend on where its electrons go, and have the Fermi level tied to the valence band's top unless they name the conduction band. Where a strain splits either edge, dipoles and slopes take its mean, while the series takes the highest valence state and the lowest conduction one. Under biaxial strain the crystal is a film on the named plane with a free face, and under uniaxial stress a bar along the named direction with free sides, both by linear elasticity. Slopes are for the printed orientation under each equivalent plane or direction. The series takes at each sign the one that lowers the energy most, as if the defect could turn. Each charge is oriented and turned by itself, so the difference of two charges' printed slopes needn't be a level's. The values hold only for the printed form and its copies under the host's symmetry. Any form on an unlike site or along an unlike bond wasn't strained, though it can lie close in energy and have slopes of the other sign.", "notes": ["By the search it can also take the charge -2 and +3, at which it wasn't strained.", "All the methods share a supercell and k-point that needn't have the host's symmetry. Where an unpaired electron has nearly equal orbitals to choose from, that can pick one or turn the dipole."], "host_crystal": {"space_group": "R-3c", "a_b_c_Å": {"HSE06": [4.753, 4.753, 12.98], "DD-r²SCAN": [4.719, 4.719, 12.89], "r²SCAN": [4.759, 4.759, 12.996]}, "volume_per_atom_Å3": {"HSE06": 8.46, "DD-r²SCAN": 8.29, "r²SCAN": 8.5}, "bulk_modulus_GPa": {"HSE06": 258, "DD-r²SCAN": 277, "r²SCAN": 255}, "elastic_constants_in_HSE06_GPa": {"C11": 500, "C12": 166, "C13": 121, "C14": 21, "C24": -21, "C33": 503, "C44": 150, "C56": 21, "C66": 167}, "band_gap_eV": {"HSE06": 8.17, "DD-r²SCAN": 10.51, "r²SCAN": 7.15}, "gap_under_pressure_meV_per_GPa": {"HSE06": 51.3, "DD-r²SCAN": 50.2, "r²SCAN": 49.6, "G₀W₀": 56.8}, "dipole_to_add_per_unit_charge_for_the_conduction_band_in_HSE06_eV": [17.6, 17.6, 5.3, 0.0, 0.0, 0.0]}, "states": [{"charge": 2, "net_spin_μB": 2, "structure_in_HSE06": {"point_group_within_0.04_Å": "-3", "in_words": "One Ni lies between the sites, with 6 O at 1.97 Å and 2 Al at 2.24 Å. The host's other largest moves are Al by 0.32 Å and Al by 0.32 Å. The largest moments, in μB, are 1.60 on Ni.", "nearest_atoms_Å": ["Ni 0.00 0.00 0.00", "O 0.87 1.37 1.11", "O 1.62 -0.06 -1.11", "O -1.62 0.06 1.11", "O -0.76 1.44 -1.11", "O 0.76 -1.44 1.11", "O -0.87 -1.37 -1.11", "Al 0.00 0.00 2.24", "Al 0.00 0.00 -2.24"]}, "Bader_charges_and_volumes_in_HSE06": "Ni +1.13 e and 7.2 Å³; the perfect host's Al +2.59 e and 3.1 Å³; the perfect host's O -1.72 e and 12.0 Å³", "elastic_dipole_eV": {"HSE06": [7.6, 7.6, 37.3, 0.0, 0.0, 0.0], "DD-r²SCAN": [7.9, 7.9, 39.2, 0.0, 0.0, 0.0], "r²SCAN": [7.9, 7.9, 37.3, 0.0, 0.0, 0.0]}, "relaxation_volume_Å3": {"HSE06": 11.3, "DD-r²SCAN": 11.0, "r²SCAN": 11.5}, "relaxation_volume_with_the_Fermi_level_at_the_conduction_band_Å3": {"HSE06": 27.7, "DD-r²SCAN": 27.1, "r²SCAN": 27.4}, "slopes_of_the_formation_energy": {"meV_per_%_of_biaxial_strain": {"(0 0 1)": {"HSE06": 29, "DD-r²SCAN": 31, "r²SCAN": 19}}, "meV_per_%_of_strain_under_uniaxial_stress": {"[1 0 0], [0 1 0], [1 1 0]": {"HSE06": 10, "DD-r²SCAN": 11, "r²SCAN": 7}}}}, {"charge": 1, "net_spin_μB": 1, "structure_in_HSE06": {"point_group_within_0.04_Å": "-1", "in_words": "One Ni lies between the sites, with 6 O at 2.01 to 2.13 Å and 2 Al at 2.18 Å. The largest moments, in μB, are 0.89 on Ni.", "nearest_atoms_Å": ["Ni 0.00 0.00 0.00", "O -0.90 1.41 1.11", "O -1.67 -0.08 -1.11", "O 1.67 0.08 1.11", "O 0.91 -1.41 -1.11", "O 0.81 1.57 -1.19", "O -0.81 -1.56 1.19", "Al -0.01 -0.03 2.18", "Al 0.01 0.03 -2.18"]}, "Bader_charges_and_volumes_in_HSE06": "Ni +0.55 e and 8.4 Å³", "elastic_dipole_eV": {"HSE06": [9.6, 12.6, 27.1, -2.9, -1.4, 1.3], "DD-r²SCAN": [10.0, 13.0, 28.2, -2.8, -1.4, 1.3], "r²SCAN": [9.9, 13.3, 27.0, -3.3, -1.6, 1.5]}, "relaxation_volume_Å3": {"HSE06": 10.5, "DD-r²SCAN": 10.1, "r²SCAN": 10.7}, "relaxation_volume_with_the_Fermi_level_at_the_conduction_band_Å3": {"HSE06": 18.7, "DD-r²SCAN": 18.1, "r²SCAN": 18.7}, "slopes_of_the_formation_energy": {"meV_per_%_of_biaxial_strain": {"(0 0 1)": {"HSE06": -92, "DD-r²SCAN": -95, "r²SCAN": -105}}, "meV_per_%_of_strain_under_uniaxial_stress": {"[1 0 0]": {"HSE06": -18, "DD-r²SCAN": -19, "r²SCAN": -21}, "[0 1 0]": {"HSE06": -22, "DD-r²SCAN": -23, "r²SCAN": -25}, "[1 1 0]": {"HSE06": -56, "DD-r²SCAN": -58, "r²SCAN": -65}}}}, {"charge": 0, "net_spin_μB": 0, "structure_in_HSE06": {"point_group_within_0.1_Å": "1", "in_words": "One Ni lies between the sites, with 2 O at 1.83 Å, 3 Al at 2.15 to 2.27 Å and 2 Al at 2.49 to 2.50 Å. One O has 1 Ni at 1.83 Å and 3 Al at 1.84 to 1.91 Å, and lies 0.47 Å from a site of O, which in the perfect crystal has 4 neighbours at a mean 1.91 Å.", "nearest_atoms_Å": ["O -0.50 0.33 -0.70", "Ni 0.50 -0.33 0.70", "O 1.52 0.37 2.05", "Al -1.91 0.28 0.48", "Al 0.49 1.62 -1.66", "Al 0.48 -1.17 -1.35", "Al 0.51 1.79 1.10", "Al 0.51 -1.14 2.81", "Al 2.90 0.30 0.51"]}, "Bader_charges_and_volumes_in_HSE06": "Ni -0.15 e and 10.3 Å³; O -1.61 e and 10.5 Å³", "elastic_dipole_eV": {"HSE06": [16.9, 18.2, 22.3, 2.3, 1.9, -0.1], "DD-r²SCAN": [17.3, 18.1, 22.6, 2.2, 2.5, -0.2], "r²SCAN": [17.5, 19.3, 23.1, 2.6, 1.4, 0.0]}, "relaxation_volume_Å3": {"HSE06": 12.0, "DD-r²SCAN": 11.3, "r²SCAN": 12.6}, "slopes_of_the_formation_energy": {"meV_per_%_of_biaxial_strain": {"(0 0 1)": {"HSE06": -243, "DD-r²SCAN": -245, "r²SCAN": -259}}, "meV_per_%_of_strain_under_uniaxial_stress": {"[1 0 0]": {"HSE06": -72, "DD-r²SCAN": -78, "r²SCAN": -75}, "[0 1 0]": {"HSE06": -96, "DD-r²SCAN": -97, "r²SCAN": -102}, "[1 1 0]": {"HSE06": -88, "DD-r²SCAN": -85, "r²SCAN": -97}}}}], "levels": [{"transition": "(+2/+1)", "above_the_valence_band_eV": {"HSE06": 4.48, "DD-r²SCAN": 6.01, "r²SCAN": 3.83}, "growth_of_its_distance_from_the_valence_band_meV_per_GPa": {"HSE06": -5, "DD-r²SCAN": -6, "r²SCAN": -5}, "growth_of_its_distance_from_the_conduction_band_meV_per_GPa": {"HSE06": 57, "DD-r²SCAN": 56, "r²SCAN": 55}}, {"transition": "(+1/0)", "above_the_valence_band_eV": {"HSE06": 6.22, "DD-r²SCAN": 7.98, "r²SCAN": 5.0}, "growth_of_its_distance_from_the_valence_band_meV_per_GPa": {"HSE06": 9, "DD-r²SCAN": 7, "r²SCAN": 12}, "growth_of_its_distance_from_the_conduction_band_meV_per_GPa": {"HSE06": 42, "DD-r²SCAN": 43, "r²SCAN": 38}}], "agreement_of_the_methods": "Each of the defect's volumes and slopes has 3 methods. Of the 19 that aren't close to zero, they agree on every sign, and their range is a median 12% of the largest size. They agree on the order of the charges' volumes.", "series_in_HSE06": {"hydrostatic_pressure": {"volume_change_%": [-1.5, 0.0, 1.5], "pressure_GPa": [3.99, 0.0, -3.74], "band_gap_eV": [8.369, 8.17, 7.973], "charge_+2": {"change_in_formation_energy_meV": [279, 0, -270], "the_same_at_the_conduction_band_meV": [677, 0, -664], "mean_distance_from_Ni_to_its_6_nearest_O_Å": [1.96, 1.967, 1.974]}, "charge_+1": {"change_in_formation_energy_meV": [257, 0, -248], "the_same_at_the_conduction_band_meV": [456, 0, -445], "mean_distance_from_Ni_to_its_6_nearest_O_Å": [2.041, 2.05, 2.059]}, "charge_0": {"change_in_formation_energy_meV": [290, 0, -287], "mean_distance_from_Ni_to_its_2_nearest_O_Å": [1.837, 1.832, 1.826]}, "(+2/+1)_above_the_valence_band_eV": [4.454, 4.476, 4.498], "(+1/0)_above_the_valence_band_eV": [6.257, 6.224, 6.185]}, "biaxial_strain_on_(0 0 1)": {"strain_%": [-2.0, -1.0, 0.0, 1.0, 2.0], "stress_GPa": [-13.01, -6.29, 0.0, 5.88, 11.37], "volume_change_per_unit_strain": 1.52, "band_gap_eV": [8.594, 8.408, 8.17, 7.843, 7.519], "rise_of_the_valence_top_beyond_its_mean_slope_meV": [222, 88, 0, -2, -6], "charge_+2": {"change_in_formation_energy_meV": [411, 153, 0, 30, 65], "the_same_at_the_conduction_band_meV": [1259, 629, 0, -624, -1237], "mean_distance_from_Ni_to_its_6_nearest_O_Å": [1.95, 1.959, 1.967, 1.975, 1.984]}, "charge_+1": {"change_in_formation_energy_meV": [413, 182, 0, -92, -182], "the_same_at_the_conduction_band_meV": [837, 419, 0, -419, -833], "mean_distance_from_Ni_to_its_6_nearest_O_Å": [2.03, 2.04, 2.05, 2.06, 2.071]}, "charge_0": {"change_in_formation_energy_meV": [459, 236, 0, -251, -518], "mean_distance_from_Ni_to_its_2_nearest_O_Å": [1.839, 1.835, 1.832, 1.828, 1.825]}, "(+2/+1)_above_the_valence_band_eV": [4.477, 4.504, 4.476, 4.354, 4.229], "(+1/0)_above_the_valence_band_eV": [6.27, 6.279, 6.224, 6.065, 5.889]}, "uniaxial_stress_along_[1 0 0]_unless_another_is_named": {"strain_%": [-1.0, 0.0, 1.0], "stress_GPa": [-4.3, 0.0, 4.23], "volume_change_per_unit_strain": 0.53, "band_gap_eV": [8.242, 8.17, 8.053], "rise_of_the_valence_top_beyond_its_mean_slope_meV": [40, 0, 0], "charge_+2": {"change_in_formation_energy_meV": [72, 0, 11], "the_same_at_the_conduction_band_meV": [216, 0, -223], "mean_distance_from_Ni_to_its_6_nearest_O_Å": [1.964, 1.967, 1.97]}, "charge_+1": {"direction": ["[1 0 0]", null, "[1 1 0]"], "change_in_formation_energy_meV": [57, 0, -57], "the_same_at_the_conduction_band_meV": [129, 0, -174], "mean_distance_from_Ni_to_its_6_nearest_O_Å": [2.046, 2.05, 2.054]}, "charge_0": {"direction": ["[1 0 0]", null, "[0 1 0]"], "change_in_formation_energy_meV": [68, 0, -100], "mean_distance_from_Ni_to_its_2_nearest_O_Å": [1.829, 1.832, 1.829]}, "(+2/+1)_above_the_valence_band_eV": [4.461, 4.476, 4.408], "(+1/0)_above_the_valence_band_eV": [6.236, 6.224, 6.182]}}, "run_times": ["HSE06 relaxation and search for lower states of the perfect supercell, in the DFT code (190 atoms): 35 s on one H200.", "HSE06 relaxation and search for lower states, in the DFT code, 3 runs (191 atoms): 30 to 39 s each on one H100.", "HSE06 relaxations and searches for lower states under strain of the perfect supercell, in the DFT code (190 atoms): 43 s on one H100.", "HSE06 relaxations and searches for lower states under strain of the perfect supercell, in the DFT code, 4 runs (190 atoms): 38 to 74 s each on one H200.", "HSE06 relaxations and searches for lower states under strain, in the DFT code, 3 runs (191 atoms): 156 to 330 s each on one H100.", "DD-r²SCAN relaxation and search for lower states of the perfect supercell, in the DFT code (190 atoms): 36 s on one H200.", "DD-r²SCAN relaxation and search for lower states, in the DFT code, 3 runs (191 atoms): 44 to 61 s each on one H100.", "r²SCAN relaxation and search for lower states of the perfect supercell, in the DFT code (190 atoms): 118 s on 8 vCPUs (AMD EPYC).", "r²SCAN relaxation and search for lower states, in the DFT code, 3 runs (191 atoms): 934 to 1,291 s each on 8 vCPUs (Intel Xeon)."]}